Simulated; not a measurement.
{"reaction": "Mo((CH3)3CN)2Cl2 + NH3 → Mo((CH3)3CNH)((CH3)3CN)(NH2)Cl2", "what": "Addition in the gas: the H–NH2 bond of NH3 adds across Mo=(CH3)3CN, with NH2 going to Mo.", "abbreviations": {"(CH3)3CN": "tert-butylimido, bound by N"}, "about": "One reaction of two uncharged molecules in the gas. The first is a precursor for atomic layer or chemical vapour deposition, a fragment of one or the product of its earlier exchanges, and the other a co-reactant, etchant, by-product or radical that it may meet. Such reactions run where doses overlap, and are only analogues of those on a surface. The reaction was listed by rule, so the same pair may react faster in another way, and its molecules may never have been made. Each is taken as a monomer, though some, such as BH3 and many of Al's, dimerise. Formulas show which atoms are joined, and no multiple bonds.", "method": {"program": "PySCF 2.15.1, in Gaussian basis sets with density fitting. Elements beyond Kr have scalar-relativistic core potentials, and lighter ones no relativity.", "search": "The learned potential OrbMol-v2 searched each molecule's shapes, conformers and spins. It sought the path from random guesses with the bonds half made, and by drawing the free molecules together, and followed each saddle down on both sides. Isomers of one complex are taken to interconvert freely.", "structures": "The lowest few forms of each molecule and the lowest path's saddles were relaxed in ωB97X-D3(BJ), in def2-TZVP with def2-SVP on C and H. So were that path's intermediates, and the reactants' complex and the deepest one where the potential binds them by over 34 kJ/mol, in one whole spin. That functional also gave the harmonic vibrations (by finite differences), the dipoles, the Mayer bond orders and the Hirshfeld charges, whose free atoms are spherical, spin-restricted Hartree–Fock ones.", "energies": "Single points on those structures in def2-TZVPD, with no counterpoise correction. ωB97M-V is the main method, and each molecule has the spin that is lowest in it. Open shells are unrestricted, and so is a singlet saddle, pair's complex or molecule with a partly filled d shell, where ωB97X-D3(BJ) finds that lower. Those states were tested for stability only in that functional, from which the others start. The d⁰ molecules of Cr, Ru and Os were tested too, unless a doubt says otherwise, but are taken as open shells only where all four functionals prefer that by 8 kJ/mol or more, since exact exchange favours it. Other singlet molecules are restricted and untested. r²SCAN has no exact exchange, and usually puts barriers too low. Spin–orbit coupling is left out, but for the levels of free O, OH and halogen atoms, which are from separate first-order PBE0 runs in our DFT code.", "thermal_terms": "Ideal gases at 1 bar, of rigid rotors with unscaled harmonic vibrations, each in one conformer. The entropy of modes under about 100 cm⁻¹ is damped by Grimme's formula. All the methods share these terms.", "rates": "Transition-state theory from the free reactants over each saddle, with Eckart's tunnelling. That is in series with their meeting, as hard spheres 5 Å across, and with the products' parting, by detailed balance with such a meeting (or for a single product, with its falling apart at kT/h). They're forward rates, in the limit of high pressure, with any complex in a steady state. An error of 10 kJ/mol changes one eightfold at 300 °C. The shared entropies' error can be tenfold too, and isn't in the spread."}, "known_errors": ["Against measurements on small molecules, ωB97M-V missed three of our five marks. Its reaction enthalpies are off by 7 kJ/mol on average (8%) in 27 cases with no transition metal, which passed, and by 20 (24%) in 14 with one, which missed. Its 16 rates of abstraction are off threefold on average, which passed. Its 12 other rates are off twentyfold, and their changes between like cases by 106%, which missed. The worst are its only two of transition metals: Ti(NMe2)4 with NH3 is ten million times too slow, for no known reason, and Fe(CO)4 with H2, which changes spin, 20,000 times too fast. Its 20 activation energies are off by 7 kJ/mol (42%), which missed. In that order CCSD(T), which lacks that Ti case, is off by 6%, 16%, elevenfold, eightfold and 21%. Four more cases have no calculated rate. Nearly all the rates are of silanes and germanes, and none is of Mo, W, Ru, Rh or Ir, nor of an exchange between centres, a silylation, an addition to an oxo or a transfer of O.", "In 47 random cases with a rate, most of them small, a separate search from other random starts gave one over ten times higher in 1 (2%), by 300,000 times, and over ten times lower in 2.", "DFT refines only the potential's lowest saddle for a stage, unless that fails. "], "molecules": {"Mo((CH3)3CN)2Cl2": {"spin": "singlet", "charges_e": ["Mo +0.70"], "dipole_D": 4.98, "symmetry_number": 2}, "NH3": {"spin": "singlet", "reacting_bonds": ["H–N 1.01 Å, order 1.00"], "dipole_D": 1.7, "symmetry_number": 3}, "Mo((CH3)3CNH)((CH3)3CN)(NH2)Cl2": {"spin": "singlet", "reacting_bonds": ["Mo–N 1.92 Å, order 1.24", "H–N 1.02 Å, order 0.93"], "charges_e": ["Mo +0.75"], "dipole_D": 8.13, "symmetry_number": 1}}, "the_parted_bond_in_the_product": "H–N 3.53 Å, order 0.00", "reaction_enthalpy_at_298_K_kJ_mol": {"ωB97M-V": -28.0, "PW6B95-D3(BJ)": -22.3, "PBE0-D3(BJ)": -25.1, "r²SCAN-D4": -27.6, "range": "5.7 kJ/mol, 22% of their mean size", "signs": "agree"}, "of_which_zero_point_kJ_mol": 13.1, "reaction_entropy_at_298_K_J_mol_K": -165.7, "ωB97M-V_reaction_free_energy_at_1_bar_kJ_mol": {"100 °C": 33.6, "200 °C": 49.6, "300 °C": 65.4, "400 °C": 80.9}, "paths": [{"whole_spin": "singlet", "tries": 224, "path": "The lowest found. A lower one may exist.", "stages": [{"saddle_between": "the reactants' complex and the product, by descents on the potential, whose saddle is like this one", "imaginary_mode_cm-1": "1511i", "enthalpy_over_the_free_reactants_at_298_K_kJ_mol": {"ωB97M-V": 78.7, "PW6B95-D3(BJ)": 82.8, "PBE0-D3(BJ)": 73.0, "r²SCAN-D4": 70.1, "range": "12.7 kJ/mol, 17% of their mean size", "signs": "agree"}, "of_which_zero_point_kJ_mol": -0.7, "entropy_at_298_K_J_mol_K": -166.2, "parting": ["H–N 1.46 Å, order 0.34"], "forming": ["Mo–N 2.21 Å, order 0.65", "H–N 1.20 Å, order 0.51"], "other_bonds_between_the_two": ["Mo–H 2.09 Å, order 0.15"], "charge_on_the_first_reactants_atoms_e": 0.1, "structure_Å": "Mo 0.00 0.00 0.00; C -0.57 3.05 1.81; H -0.48 4.09 2.16; H 0.32 2.49 2.16; H -1.46 2.59 2.27; C -0.66 3.00 0.29; C 0.60 3.58 -0.36; H 1.49 3.02 -0.04; H 0.54 3.52 -1.46; H 0.73 4.63 -0.07; C -1.91 3.75 -0.20; H -2.82 3.32 0.24; H -1.85 4.81 0.10; H -1.99 3.70 -1.29; N -0.80 1.61 -0.15; C 3.30 1.47 1.72; H 4.21 1.43 2.34; H 2.72 2.35 2.03; H 3.61 1.61 0.67; C 2.49 0.18 1.88; C 3.30 -1.04 1.43; H 3.59 -0.94 0.37; H 2.71 -1.96 1.54; H 4.21 -1.13 2.04; C 1.99 0.01 3.33; H 2.85 -0.10 4.01; H 1.36 -0.88 3.41; H 1.40 0.88 3.64; N 1.33 0.26 1.03; Cl 1.26 -0.47 -1.89; Cl -1.15 -1.37 1.47; N -1.73 -0.33 -1.33; H -1.56 -0.55 -2.30; H -2.50 -0.89 -1.00; H -1.58 1.05 -0.86"}], "lowest_complexes_found": [{"what": "the reactants' complex", "enthalpy_over_the_free_reactants_at_298_K_kJ_mol": {"ωB97M-V": -69.2, "PW6B95-D3(BJ)": -62.9, "PBE0-D3(BJ)": -64.5, "r²SCAN-D4": -62.8, "range": "6.4 kJ/mol, 10% of their mean size", "signs": "agree"}, "entropy_at_298_K_J_mol_K": -147.0, "parting": ["H–N 1.02 Å, order 0.96"], "forming": ["Mo–N 2.33 Å, order 0.41", "H–N 3.21 Å, order 0.00"], "charge_on_the_first_reactants_atoms_e": -0.22}]}], "rates": {"°C": [100, 200, 300, 400], "log10_rate_constant_cm3_per_molecule_and_s": {"ωB97M-V": [-25.3, -23.1, -21.5, -20.4], "PW6B95-D3(BJ)": [-25.8, -23.5, -21.9, -20.7], "PBE0-D3(BJ)": [-24.5, -22.5, -21.0, -19.9], "r²SCAN-D4": [-24.1, -22.1, -20.8, -19.7], "range": [1.7, 1.4, 1.1, 1.0]}, "ωB97M-V_log10_chance_per_collision": [-16.0, -13.9, -12.4, -11.3], "ωB97M-V_limited_at_300_°C_by": "a saddle", "ωB97M-V_tunnelling_factor_at_the_highest_saddle": [6.4, 2.8, 2.0, 1.6]}, "doubts": ["A single product has to lose its energy in collisions, so at a reactor's low pressure the rate can be far lower, or the product may fall apart in another way."], "run_times": ["search over shapes, conformers and spins, with the learned potential OrbMol-v2, 2 runs (31 to 35 atoms): 95 to 203 s each on 16 vCPUs (AMD EPYC, Intel Xeon).", "ωB97X-D3(BJ) relaxations and vibrations, and single points in four functionals, in PySCF (31 atoms): 3,933 s on 16 vCPUs (AMD EPYC).", "search over shapes, conformers and spins, with the learned potential OrbMol-v2 (4 atoms): 12 s on 4 vCPUs (AMD EPYC).", "ωB97X-D3(BJ) relaxations and vibrations, and single points in four functionals, in PySCF (4 atoms): 16 s on 4 vCPUs (AMD EPYC).", "ωB97X-D3(BJ) relaxations and vibrations, and single points in four functionals, in PySCF (35 atoms): 6,462 s on 32 vCPUs (AMD EPYC).", "search for a reaction's path, with the learned potential OrbMol-v2, 2 runs (35 atoms): 2,277 to 2,364 s each on 16 vCPUs (AMD EPYC).", "ωB97X-D3(BJ) saddle search and vibrations, and single points in four functionals, in PySCF (35 atoms): 4,093 s on 32 vCPUs (Intel Xeon).", "ωB97X-D3(BJ) relaxation of a complex, its vibrations, and single points in four functionals, in PySCF (35 atoms): 9,429 s on 32 vCPUs (AMD EPYC)."]}